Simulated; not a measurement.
{"series": "Ordered monolayers: R–OH → RO* + H*; bare tetragonal SrTiO₃(001), TiO₂-ended; 2.20 molecules per nm²", "what_changes": "the tail", "about": "These values are gathered from the members' own records, and the series may have further members that aren't given here. A pair of members is compared in the methods that have both. The methods disagree on it if two put it in opposite orders, each by more than any stated margin, and it's otherwise too close to tell if one is within that margin. Signs are counted likewise. A percentage is null where the mean size is within the margin. Agreement between methods doesn't show that they're right.", "quantities": [{"quantity": "the energy of the equation, per molecule, in eV", "methods_and_checks": ["Plane-wave PAW DFT in VASP 6.6.1, at 0 K with no vibrations. rev-vdW-DF2 relaxed the structures, and r²SCAN+rVV10, optB88-vdW and BEEF-vdW are single points on those. These calculations missed our marks against measured monolayers, as their changes of work function are off by 69 to 87%, mostly too negative, and their energies are unchecked. A second, harder search of 55 random layers found a packing over 0.1 eV lower for 3 of them, by up to 0.3 eV (16%). It moved their changes of work function, which depend strongly on the packing, by about 0.14 eV (12%) on average, and by up to 1.6 eV."], "members": [{"member": "R = phenyl", "rev-vdW-DF2": -1.86, "r²SCAN+rVV10": -2.1, "optB88-vdW": -2.06, "BEEF-vdW": -1.53}, {"member": "R = 1H,1H,2H,2H-perfluorodecyl", "rev-vdW-DF2": -2.1, "r²SCAN+rVV10": -2.45, "optB88-vdW": -2.59, "BEEF-vdW": -1.98}], "agreement": {"margin": 0.1, "all methods": {"on_each_member's_sign": {"agree": 2, "disagree": 0}, "on_each_pair's_order": {"agree": 1, "disagree": 0}}, "r²SCAN+rVV10 against rev-vdW-DF2": {"on_each_member's_sign": {"agree": 2, "disagree": 0}, "on_each_pair's_order": {"agree": 1, "disagree": 0}, "mean_difference": -0.295, "mean_absolute_difference_as_percent_of_the_mean_size": 14.9, "mean_absolute_difference_in_changes_between_members_as_percent_of_their_mean_size": 45.8}, "optB88-vdW against rev-vdW-DF2": {"on_each_member's_sign": {"agree": 2, "disagree": 0}, "on_each_pair's_order": {"agree": 1, "disagree": 0}, "mean_difference": -0.345, "mean_absolute_difference_as_percent_of_the_mean_size": 17.4, "mean_absolute_difference_in_changes_between_members_as_percent_of_their_mean_size": 120.8}, "BEEF-vdW against rev-vdW-DF2": {"on_each_member's_sign": {"agree": 2, "disagree": 0}, "on_each_pair's_order": {"agree": 1, "disagree": 0}, "mean_difference": 0.225, "mean_absolute_difference_as_percent_of_the_mean_size": 11.4, "mean_absolute_difference_in_changes_between_members_as_percent_of_their_mean_size": 87.5}}}, {"quantity": "the change of work function, in eV", "methods_and_checks": ["Plane-wave PAW DFT in VASP 6.6.1, at 0 K with no vibrations. rev-vdW-DF2 relaxed the structures, and r²SCAN+rVV10, optB88-vdW and BEEF-vdW are single points on those. These calculations missed our marks against measured monolayers, as their changes of work function are off by 69 to 87%, mostly too negative, and their energies are unchecked. A second, harder search of 55 random layers found a packing over 0.1 eV lower for 3 of them, by up to 0.3 eV (16%). It moved their changes of work function, which depend strongly on the packing, by about 0.14 eV (12%) on average, and by up to 1.6 eV."], "members": [{"member": "R = phenyl", "rev-vdW-DF2": 0.1, "r²SCAN+rVV10": 0.2, "optB88-vdW": 0.1, "BEEF-vdW": 0.16}, {"member": "R = 1H,1H,2H,2H-perfluorodecyl", "rev-vdW-DF2": 0.07, "r²SCAN+rVV10": 0.16, "optB88-vdW": 0.07, "BEEF-vdW": 0.12}], "agreement": {"margin": 0.3, "all methods": {"on_each_member's_sign": {"agree": 0, "disagree": 0, "too_close_to_tell": 2}, "on_each_pair's_order": {"agree": 0, "disagree": 0, "too_close_to_tell": 1}}, "r²SCAN+rVV10 against rev-vdW-DF2": {"on_each_member's_sign": {"agree": 0, "disagree": 0, "too_close_to_tell": 2}, "on_each_pair's_order": {"agree": 0, "disagree": 0, "too_close_to_tell": 1}, "mean_difference": 0.095, "mean_absolute_difference_as_percent_of_the_mean_size": null, "mean_absolute_difference_in_changes_between_members_as_percent_of_their_mean_size": null}, "optB88-vdW against rev-vdW-DF2": {"on_each_member's_sign": {"agree": 0, "disagree": 0, "too_close_to_tell": 2}, "on_each_pair's_order": {"agree": 0, "disagree": 0, "too_close_to_tell": 1}, "mean_difference": 0.0, "mean_absolute_difference_as_percent_of_the_mean_size": null, "mean_absolute_difference_in_changes_between_members_as_percent_of_their_mean_size": null}, "BEEF-vdW against rev-vdW-DF2": {"on_each_member's_sign": {"agree": 0, "disagree": 0, "too_close_to_tell": 2}, "on_each_pair's_order": {"agree": 0, "disagree": 0, "too_close_to_tell": 1}, "mean_difference": 0.055, "mean_absolute_difference_as_percent_of_the_mean_size": null, "mean_absolute_difference_in_changes_between_members_as_percent_of_their_mean_size": null}}}]}